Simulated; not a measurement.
{"material": "P6₃mc InN(11-20) on P6₃/mmc AgCoO₂(10-10)", "family": "junctions of semiconductors and insulators", "design": {"substrate": "AgCoO2", "film": "InN", "fit": 1}, "method": "One abrupt interface between two stoichiometric slabs in vacuum, at 0 K, with the film strained to the substrate. Each crystal was relaxed beforehand in r²SCAN+rVV10 in VASP. The learned potential PET-MAD ranked its faces and endings, and with D3 chose the arrangement, and but for a ferromagnet set the film's thinning and inner displacements and each slab's far face, which DFT holds as they are. r²SCAN+rVV10 in our DFT code (PAW, 480 eV, dipole correction) relaxed up to 6 Å on each side of the interface, and the same atoms of each slab alone, for up to three pairs of endings. The values are those of the pair with the highest work of separation less what its two cuts cost in the potential. Band edges are those of the unstrained bulk crystals in HSE06, plus any spin–orbit shift from r²SCAN in VASP, lined up by the atoms' potentials in each slab's middle, and followed to the interface along any field there.", "check_against_measurements": {"summary": "The valence offsets were compared with published measurements on 103 pairs, whatever face was measured, and the conduction offsets on 40, many of them derived from measured gaps. They were 0.91 and 0.93 eV off (root mean square). Half of the valence offsets were within 0.38 eV, but 19 missed by over 1 eV, and the worst by 3.9 eV. Sorted afterwards, those with a face that is said to be made neutral by a partly filled plane, or with a warning of a field, did no better than predicting no change, and those with a gap of over 6 eV were about 1.2 eV off. The work and the dipole are unchecked. About a fifth of the library was added after this comparison: most of its magnets, ordered alloys and semimetals, every crystal of over 24 atoms, and those with Pr, Nd or a noble gas.", "properties": {"valence offset": {"bar": "missed, with a mean error in a change of 0.92 eV, against a bar of 0.35 and 1.76 for predicting no change", "least_change_taken_as_resolved": "0.95 eV"}, "conduction offset": {"bar": "missed, with a mean error in a change of 0.70 eV, against a bar of 0.35 and 1.42 for predicting no change", "least_change_taken_as_resolved": "0.95 eV"}}}, "warnings": ["Nothing tests whether the two crystals would react, or whether this interface could be grown. Other faces, endings or oxygen contents can give very different values."], "caution": "Some of these results are doubtful; see the notes after them.", "substrate": {"formula": "AgCoO2", "space_group": "P6_3/mmc", "lattice_lengths_A": [2.853, 2.853, 12.242], "face": "(10-10)", "cells_in_the_ending": 1, "outer_planes_before_relaxing": "AgO₂, Co₂ at 0.8 Å, AgO₂ at 1.6 Å, AgO₂ at 2.5 Å", "hse06_gap_eV": 2.8, "spin_orbit_coupling_included": true, "bare_ionisation_energy_eV": 6.59, "bare_electron_affinity_eV": 3.8}, "film": {"formula": "InN", "space_group": "P6_3mc", "lattice_lengths_A": [3.54, 3.54, 5.723], "face": "(11-20)", "cells_in_the_ending": 1, "outer_planes_before_relaxing": "In₂N₂, In₂N₂ at 1.8 Å", "hse06_gap_eV": 0.68, "spin_orbit_coupling_included": true, "bare_ionisation_energy_eV": 5.95, "bare_electron_affinity_eV": 5.26}, "fit": "2 cells of InN(11-20) on 2 of AgCoO₂(10-10), with [0001] along [1-210], in 69.9 Å² and 248 atoms; the film is strained by −0.2% and −0.3% in the plane and +0.3% along its normal", "values": {"valence_offset_eV": 0.44, "conduction_offset_eV": -1.67, "work_of_separation_J_per_m2": 0.92, "shortest_distance_across_A": 2.04, "interface_dipole_eV": -0.21, "alignment": "straddling (type I), with the lower conduction edge in InN and the higher valence edge in InN"}, "standard_errors": {"valence_offset_eV": 0.2, "conduction_offset_eV": 0.2}, "definitions": {"valence_offset_eV": "The film's valence edge less the substrate's.", "conduction_offset_eV": "The film's conduction edge less the substrate's.", "work_of_separation_J_per_m2": "The energy to part the interface into two relaxed slabs, with the film still strained.", "shortest_distance_across_A": "The shortest distance between an atom of the substrate and one of the film.", "interface_dipole_eV": "How far joining raises the film's levels against the substrate's, from where a common vacuum level puts them.", "standard_errors": "Rough allowances for tied endings, a field in a slab or charge in r²SCAN's bands. They aren't statistical, and leave out the method's own error."}, "search": ["the learned potential PET-MAD, with D3's dispersion, relaxed 32 placings, and has a work of separation of 0.75 J/m² for this one", "AgCoO₂ ends, before relaxing and in one cell of its face, in AgO₂, Co₂ at 0.8 Å, AgO₂ at 1.6 Å, AgO₂ at 2.5 Å", "InN ends, before relaxing and in one cell of its face, in In₂N₂, In₂N₂ at 1.8 Å"], "other_endings": [], "bonding": "shortest distance across 2.04 Å (N–Co, the film's atom first); contacts within 1.17 times their covalent radii and 0.7 Å of both atoms' shortest: N–Co 1.4 per nm² at 2.04 Å, In–O 2.9 per nm² at 2.23–2.24 Å, N–Ag 1.4 per nm² at 2.44 Å, In–Ag 2.9 per nm² at 2.63–3.12 Å, In–Co 1.4 per nm² at 2.75 Å", "structure": {"cell_A": [[5.706, 0.0, 0.0], [0.0, 12.242, 0.0], [0.0, 0.0, 57.6]], "symbols": "Ag O O Co Co Ag O O Ag O O Co Co Ag O O Ag O O Co Co Ag O O Ag O O Co Co Ag O O Ag O O Co Co Ag O O Ag O O Co Co Ag O O Ag O O Co Co Ag O O Ag O O Co Co Ag O O Ag O O Co Co Ag O O Ag O O Co Co Ag O O Ag O O Co Co Ag O O Ag O O Co Co Ag O O Ag O O Co Co Ag O O Ag O O Co Co Ag O O Ag O O Co Co Ag O O Ag O O Co Co Ag O O Ag O O Co Co Ag O O Ag O O Co Co Ag O O In In N N In In N N In In N N In In N N In In N N In In N N In In N N In In N N In In N N In In N N In In N N In In N N In In N N In In N N In In N N In In N N In In N N In In N N In In N N In In N N In In N N In In N N In In N N In In N N In In N N In In N N", "substrate_atoms": 144, "positions_from_the_learned_potential_A": [[1.43, 3.07, 6.67], [1.42, 0.99, 6.75], [1.43, 5.14, 6.75], [5.7, 0.13, 7.54], [0.0, 6.0, 7.54], [1.43, 9.18, 8.26], [1.42, 11.29, 8.29], [1.43, 7.08, 8.29], [0.0, 3.06, 9.13], [5.71, 0.92, 9.2], [0.0, 5.2, 9.19], [1.42, 12.21, 9.98], [1.43, 6.15, 9.98], [0.0, 9.18, 10.77], [0.0, 11.28, 10.8], [0.0, 7.09, 10.8], [1.43, 3.06, 11.61], [1.43, 0.94, 11.62], [1.43, 5.18, 11.62], [0.0, 0.0, 12.44], [0.0, 6.12, 12.44], [1.43, 9.18, 13.27], [1.43, 11.28, 13.27], [1.43, 7.08, 13.27], [0.0, 3.06, 14.09], [0.0, 0.96, 14.09], [0.0, 5.16, 14.09], [1.43, 0.0, 14.91], [1.43, 6.12, 14.91], [2.85, 9.18, 15.74], [2.85, 11.28, 15.74], [2.85, 7.08, 15.74], [1.43, 3.06, 16.56], [1.43, 0.96, 16.56], [1.43, 5.16, 16.56], [0.0, 0.0, 17.38], [0.0, 6.12, 17.38], [1.43, 9.18, 18.21], [1.43, 11.28, 18.21], [1.43, 7.08, 18.21], [0.0, 3.06, 19.03], [0.0, 0.96, 19.03], [0.0, 5.16, 19.03], [1.43, 0.0, 19.85], [1.43, 6.12, 19.85], [2.85, 9.18, 20.68], [2.85, 11.28, 20.68], [2.85, 7.08, 20.68], [1.43, 3.06, 21.5], [1.43, 0.96, 21.5], [1.43, 5.16, 21.5], [0.0, 0.0, 22.32], [0.0, 6.12, 22.32], [1.44, 9.17, 23.12], [1.44, 11.29, 23.13], [1.43, 7.06, 23.16], [0.0, 3.06, 24.02], [0.01, 0.97, 23.95], [5.7, 5.14, 23.97], [1.45, 0.01, 24.76], [1.43, 6.08, 24.81], [2.89, 9.14, 25.56], [2.88, 11.32, 25.55], [2.85, 6.99, 25.66], [1.43, 3.0, 26.58], [1.46, 0.91, 26.46], [1.44, 5.1, 26.49], [0.03, 12.07, 27.04], [5.7, 6.11, 27.18], [1.36, 8.96, 27.77], [1.41, 11.04, 27.74], [1.33, 6.98, 28.07], [4.28, 3.07, 6.67], [4.28, 0.99, 6.75], [4.28, 5.14, 6.75], [2.85, 0.13, 7.54], [2.86, 6.0, 7.54], [4.28, 9.18, 8.26], [4.28, 11.29, 8.29], [4.28, 7.08, 8.29], [2.85, 3.06, 9.13], [2.85, 0.92, 9.2], [2.86, 5.2, 9.19], [4.28, 12.21, 9.98], [4.28, 6.15, 9.98], [2.85, 9.18, 10.77], [2.85, 11.28, 10.8], [2.86, 7.09, 10.8], [4.28, 3.06, 11.61], [4.28, 0.94, 11.62], [4.28, 5.18, 11.62], [2.85, 0.0, 12.44], [2.85, 6.12, 12.44], [4.28, 9.18, 13.27], [4.28, 11.28, 13.27], [4.28, 7.08, 13.27], [2.85, 3.06, 14.09], [2.85, 0.96, 14.09], [2.85, 5.16, 14.09], [4.28, 0.0, 14.91], [4.28, 6.12, 14.91], [5.71, 9.18, 15.74], [5.71, 11.28, 15.74], [5.71, 7.08, 15.74], [4.28, 3.06, 16.56], [4.28, 0.96, 16.56], [4.28, 5.16, 16.56], [2.85, 0.0, 17.38], [2.85, 6.12, 17.38], [4.28, 9.18, 18.21], [4.28, 11.28, 18.21], [4.28, 7.08, 18.21], [2.85, 3.06, 19.03], [2.85, 0.96, 19.03], [2.85, 5.16, 19.03], [4.28, 0.0, 19.85], [4.28, 6.12, 19.85], [5.71, 9.18, 20.68], [5.71, 11.28, 20.68], [5.71, 7.08, 20.68], [4.28, 3.06, 21.5], [4.28, 0.96, 21.5], [4.28, 5.16, 21.5], [2.85, 0.0, 22.32], [2.85, 6.12, 22.32], [4.27, 9.17, 23.11], [4.28, 11.3, 23.14], [4.27, 7.05, 23.16], [2.86, 3.06, 24.04], [2.86, 0.97, 23.96], [2.85, 5.15, 23.97], [4.28, 0.03, 24.76], [4.26, 6.07, 24.81], [5.67, 9.14, 25.48], [0.0, 11.28, 25.45], [5.69, 7.02, 25.56], [4.31, 3.02, 26.65], [4.28, 0.93, 26.49], [4.24, 5.11, 26.5], [2.85, 12.09, 27.27], [2.81, 6.08, 27.44], [4.3, 9.06, 28.07], [4.34, 11.16, 27.83], [4.32, 6.98, 28.1], [1.88, 9.97, 50.68], [4.74, 11.61, 50.68], [5.56, 9.72, 50.93], [2.71, 11.86, 50.93], [2.02, 0.61, 49.17], [4.87, 8.72, 49.17], [5.56, 0.58, 49.13], [2.71, 8.76, 49.13], [2.01, 9.78, 47.33], [4.86, 11.8, 47.33], [5.55, 9.76, 47.37], [2.7, 11.82, 47.37], [2.02, 0.59, 45.59], [4.87, 8.75, 45.58], [5.56, 0.59, 45.58], [2.71, 8.75, 45.59], [2.02, 9.77, 43.81], [4.87, 11.81, 43.81], [5.56, 9.77, 43.81], [2.71, 11.81, 43.81], [2.02, 0.59, 42.04], [4.87, 8.75, 42.03], [5.56, 0.59, 42.03], [2.71, 8.75, 42.04], [2.02, 9.77, 40.26], [4.87, 11.81, 40.26], [5.56, 9.77, 40.26], [2.71, 11.81, 40.26], [2.02, 0.59, 38.48], [4.87, 8.75, 38.48], [5.56, 0.59, 38.48], [2.71, 8.75, 38.48], [2.02, 9.77, 36.71], [4.87, 11.81, 36.71], [5.56, 9.77, 36.71], [2.71, 11.81, 36.71], [2.02, 0.59, 34.93], [4.87, 8.75, 34.93], [5.56, 0.59, 34.93], [2.71, 8.75, 34.93], [2.01, 9.72, 33.17], [4.87, 11.79, 33.21], [5.56, 9.75, 33.19], [2.7, 11.78, 33.15], [2.01, 0.75, 31.5], [4.87, 8.65, 31.46], [5.57, 0.67, 31.51], [2.71, 8.74, 31.34], [1.97, 10.26, 29.98], [4.75, 11.75, 29.93], [5.62, 9.84, 29.94], [2.73, 12.22, 29.64], [1.88, 3.85, 50.68], [4.74, 5.49, 50.68], [5.56, 3.6, 50.93], [2.71, 5.74, 50.93], [2.02, 6.73, 49.17], [4.87, 2.6, 49.17], [5.56, 6.7, 49.13], [2.71, 2.64, 49.13], [2.01, 3.66, 47.33], [4.86, 5.68, 47.33], [5.55, 3.63, 47.37], [2.7, 5.7, 47.37], [2.02, 6.71, 45.59], [4.87, 2.63, 45.58], [5.56, 6.71, 45.58], [2.71, 2.63, 45.59], [2.02, 3.65, 43.81], [4.87, 5.69, 43.81], [5.56, 3.65, 43.81], [2.71, 5.69, 43.81], [2.02, 6.71, 42.04], [4.87, 2.63, 42.03], [5.56, 6.71, 42.03], [2.71, 2.63, 42.04], [2.02, 3.65, 40.26], [4.87, 5.69, 40.26], [5.56, 3.65, 40.26], [2.71, 5.69, 40.26], [2.02, 6.71, 38.48], [4.87, 2.63, 38.48], [5.56, 6.71, 38.48], [2.71, 2.63, 38.48], [2.02, 3.65, 36.71], [4.87, 5.69, 36.71], [5.56, 3.65, 36.71], [2.71, 5.69, 36.71], [2.02, 6.71, 34.93], [4.87, 2.63, 34.93], [5.56, 6.71, 34.93], [2.71, 2.63, 34.93], [2.01, 3.74, 33.21], [4.86, 5.69, 33.18], [5.55, 3.66, 33.16], [2.69, 5.78, 33.06], [2.03, 6.68, 31.11], [4.86, 2.68, 31.35], [5.58, 6.63, 31.37], [2.71, 2.74, 31.43], [1.87, 3.55, 29.66], [4.83, 5.5, 29.74], [5.5, 3.5, 29.45], [2.75, 5.4, 29.36]], "relaxed_positions_A": [[1.43, 3.07, 6.67], [1.42, 0.99, 6.75], [1.43, 5.14, 6.75], [5.7, 0.13, 7.54], [0.0, 6.0, 7.54], [1.43, 9.18, 8.26], [1.42, 11.29, 8.29], [1.43, 7.08, 8.29], [0.0, 3.06, 9.13], [5.71, 0.92, 9.2], [0.0, 5.2, 9.19], [1.42, 12.21, 9.98], [1.43, 6.15, 9.98], [0.0, 9.18, 10.77], [0.0, 11.28, 10.8], [0.0, 7.09, 10.8], [1.43, 3.06, 11.61], [1.43, 0.94, 11.62], [1.43, 5.18, 11.62], [0.0, 0.0, 12.44], [0.0, 6.12, 12.44], [1.43, 9.18, 13.27], [1.43, 11.28, 13.27], [1.43, 7.08, 13.27], [0.0, 3.06, 14.09], [0.0, 0.96, 14.09], [0.0, 5.16, 14.09], [1.43, 0.0, 14.91], [1.43, 6.12, 14.91], [2.85, 9.18, 15.74], [2.85, 11.28, 15.74], [2.85, 7.08, 15.74], [1.43, 3.06, 16.56], [1.43, 0.96, 16.56], [1.43, 5.16, 16.56], [0.0, 0.0, 17.38], [0.0, 6.12, 17.38], [1.43, 9.18, 18.21], [1.43, 11.28, 18.21], [1.43, 7.08, 18.21], [0.0, 3.06, 19.03], [0.0, 0.96, 19.03], [0.0, 5.16, 19.03], [1.43, 0.0, 19.85], [1.43, 6.12, 19.85], [2.85, 9.18, 20.68], [2.85, 11.28, 20.68], [2.85, 7.08, 20.68], [1.43, 3.06, 21.5], [1.43, 0.96, 21.5], [1.43, 5.16, 21.5], [0.0, 0.0, 22.32], [0.0, 6.12, 22.32], [1.43, 9.17, 23.14], [1.43, 11.29, 23.13], [1.43, 7.06, 23.17], [-0.0, 3.05, 24.02], [0.01, 0.97, 23.96], [5.7, 5.14, 23.96], [1.44, 0.0, 24.76], [1.43, 6.06, 24.81], [2.88, 9.13, 25.57], [2.87, 11.29, 25.54], [2.85, 6.99, 25.66], [1.44, 2.98, 26.58], [1.44, 0.9, 26.47], [1.44, 5.08, 26.47], [0.02, 12.06, 27.07], [5.72, 6.08, 27.17], [1.37, 8.94, 27.79], [1.4, 11.02, 27.72], [1.33, 6.95, 28.06], [4.28, 3.07, 6.67], [4.28, 0.99, 6.75], [4.28, 5.14, 6.75], [2.85, 0.13, 7.54], [2.86, 6.0, 7.54], [4.28, 9.18, 8.26], [4.28, 11.29, 8.29], [4.28, 7.08, 8.29], [2.85, 3.06, 9.13], [2.85, 0.92, 9.2], [2.86, 5.2, 9.19], [4.28, 12.21, 9.98], [4.28, 6.15, 9.98], [2.85, 9.18, 10.77], [2.85, 11.28, 10.8], [2.86, 7.09, 10.8], [4.28, 3.06, 11.61], [4.28, 0.94, 11.62], [4.28, 5.18, 11.62], [2.85, 0.0, 12.44], [2.85, 6.12, 12.44], [4.28, 9.18, 13.27], [4.28, 11.28, 13.27], [4.28, 7.08, 13.27], [2.85, 3.06, 14.09], [2.85, 0.96, 14.09], [2.85, 5.16, 14.09], [4.28, 0.0, 14.91], [4.28, 6.12, 14.91], [5.71, 9.18, 15.74], [5.71, 11.28, 15.74], [5.71, 7.08, 15.74], [4.28, 3.06, 16.56], [4.28, 0.96, 16.56], [4.28, 5.16, 16.56], [2.85, 0.0, 17.38], [2.85, 6.12, 17.38], [4.28, 9.18, 18.21], [4.28, 11.28, 18.21], [4.28, 7.08, 18.21], [2.85, 3.06, 19.03], [2.85, 0.96, 19.03], [2.85, 5.16, 19.03], [4.28, 0.0, 19.85], [4.28, 6.12, 19.85], [5.71, 9.18, 20.68], [5.71, 11.28, 20.68], [5.71, 7.08, 20.68], [4.28, 3.06, 21.5], [4.28, 0.96, 21.5], [4.28, 5.16, 21.5], [2.85, 0.0, 22.32], [2.85, 6.12, 22.32], [4.27, 9.17, 23.11], [4.28, 11.29, 23.13], [4.28, 7.06, 23.17], [2.86, 3.06, 24.04], [2.86, 0.97, 23.96], [2.85, 5.14, 23.96], [4.28, 0.02, 24.76], [4.26, 6.06, 24.81], [5.66, 9.13, 25.53], [-0.0, 11.27, 25.46], [5.69, 6.99, 25.59], [4.31, 3.0, 26.66], [4.28, 0.91, 26.49], [4.25, 5.08, 26.48], [2.84, 12.08, 27.26], [2.82, 6.05, 27.42], [4.3, 9.04, 28.13], [4.32, 11.11, 27.79], [4.34, 6.96, 28.07], [1.9, 9.97, 50.67], [4.75, 11.61, 50.67], [5.58, 9.72, 50.92], [2.72, 11.86, 50.92], [2.03, 0.62, 49.16], [4.88, 8.73, 49.16], [5.57, 0.58, 49.11], [2.72, 8.76, 49.11], [2.02, 9.78, 47.32], [4.88, 11.8, 47.32], [5.56, 9.76, 47.35], [2.71, 11.83, 47.35], [2.03, 0.59, 45.57], [4.88, 8.76, 45.57], [5.57, 0.59, 45.57], [2.72, 8.75, 45.57], [2.03, 9.77, 43.8], [4.88, 11.82, 43.8], [5.57, 9.77, 43.8], [2.72, 11.81, 43.8], [2.03, 0.59, 42.02], [4.88, 8.76, 42.02], [5.57, 0.59, 42.02], [2.72, 8.75, 42.02], [2.03, 9.77, 40.25], [4.88, 11.82, 40.25], [5.57, 9.77, 40.25], [2.72, 11.81, 40.25], [2.03, 0.59, 38.47], [4.88, 8.76, 38.47], [5.57, 0.59, 38.47], [2.72, 8.75, 38.47], [2.03, 9.77, 36.7], [4.88, 11.82, 36.7], [5.57, 9.77, 36.7], [2.72, 11.81, 36.7], [2.03, 0.59, 34.92], [4.88, 8.76, 34.92], [5.57, 0.59, 34.92], [2.72, 8.75, 34.92], [2.02, 9.73, 33.15], [4.89, 11.8, 33.18], [5.58, 9.76, 33.2], [2.72, 11.79, 33.14], [2.02, 0.75, 31.47], [4.9, 8.67, 31.45], [5.59, 0.7, 31.47], [2.74, 8.73, 31.33], [2.01, 10.27, 29.97], [4.79, 11.78, 29.88], [5.66, 9.88, 29.97], [2.76, 12.25, 29.6], [1.9, 3.85, 50.67], [4.75, 5.49, 50.67], [5.58, 3.6, 50.92], [2.72, 5.74, 50.92], [2.03, 6.74, 49.16], [4.88, 2.61, 49.16], [5.57, 6.7, 49.11], [2.72, 2.64, 49.11], [2.02, 3.66, 47.32], [4.88, 5.68, 47.32], [5.56, 3.64, 47.35], [2.71, 5.7, 47.35], [2.03, 6.71, 45.57], [4.88, 2.63, 45.57], [5.57, 6.71, 45.57], [2.72, 2.63, 45.57], [2.03, 3.65, 43.8], [4.88, 5.69, 43.8], [5.57, 3.65, 43.8], [2.72, 5.69, 43.8], [2.03, 6.71, 42.02], [4.88, 2.63, 42.02], [5.57, 6.71, 42.02], [2.72, 2.63, 42.02], [2.03, 3.65, 40.25], [4.88, 5.69, 40.25], [5.57, 3.65, 40.25], [2.72, 5.69, 40.25], [2.03, 6.71, 38.47], [4.88, 2.63, 38.47], [5.57, 6.71, 38.47], [2.72, 2.63, 38.47], [2.03, 3.65, 36.7], [4.88, 5.69, 36.7], [5.57, 3.65, 36.7], [2.72, 5.69, 36.7], [2.03, 6.71, 34.92], [4.88, 2.63, 34.92], [5.57, 6.71, 34.92], [2.72, 2.63, 34.92], [2.02, 3.75, 33.19], [4.87, 5.7, 33.16], [5.56, 3.67, 33.16], [2.7, 5.79, 33.04], [2.04, 6.67, 31.08], [4.86, 2.7, 31.33], [5.6, 6.64, 31.35], [2.72, 2.75, 31.42], [1.89, 3.52, 29.62], [4.84, 5.53, 29.71], [5.51, 3.52, 29.43], [2.77, 5.37, 29.34]], "largest_force_eV_per_A": 0.017}, "notes_on_the_results": {"warnings": ["r²SCAN all but closes InN's gap, so its edges are less sure.", "In r²SCAN's narrower gaps the two crystals' bands overlap, so charge that passes between them may make the offsets too small."]}, "run_times": ["structure search with the learned potential PET-MAD and D3 (248 atoms): 417 s on 16 vCPUs (AMD EPYC).", "r²SCAN+rVV10 potentials and edges of a bulk crystal in our DFT code, 2 runs (4 to 8 atoms): 4 s each on 16 vCPUs (AMD EPYC).", "HSE06 band edges of a bulk crystal in our DFT code, 2 runs (4 to 8 atoms): 6 to 9 s each on 16 vCPUs (AMD EPYC).", "r²SCAN+rVV10 relaxation of a slab in our DFT code, 3 runs (104 to 248 atoms): 139 to 2,003 s each on 16 vCPUs (AMD EPYC, Intel Xeon).", "r²SCAN+rVV10 single point of a slab in our DFT code, 3 runs (104 to 248 atoms): 107 to 468 s each on 16 vCPUs (AMD EPYC, Intel Xeon)."]}